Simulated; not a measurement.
{"formula": "Ti6AgSb2", "space_group": "P-62m", "property": "plasma frequency and Fermi velocity", "method": {"name": "r²SCAN", "program": "The DFT code and BoltzTraP2 26.3.1", "known_error": "In our tests on 28 metals, its plasma frequencies missed the measured ones by 13% in the median and were mostly too high, most of all in the magnets Fe and FeSn, at 1.7 and 2.6 times the measured."}, "notes": ["BoltzTraP2 interpolated the bands from 147 irreducible k-points. The sums over the Fermi surface are at 300 K, without spin–orbit coupling. The plasma frequency is Drude's, unscreened. All electrons are taken to have one mean free path λ, which isn't calculated. Correlations that make electrons heavier are left out.", "These are the figures of the magnetic order that is given, and can change much with that order."], "caution": "The crystal's structure or ground state is in some doubt; see the notes after the results.", "structure": {"cell": {"a": 7.331, "c": 3.552}, "sites": [["Ti", "3f", 0.4041, 0, 0], ["Ti", "3g", 0.7434, 0, 0.5], ["Ag", "1a", 0, 0, 0], ["Sb", "2d", "1/3", "2/3", 0.5]], "relaxed_in": "r²SCAN", "starting_structure": "a guess, made by putting other elements into a known structure and scaling its cell"}, "values": {"plasma_frequency_eV": 2.38, "rms_fermi_velocity_1e5_m_per_s": 2.35, "resistivity_times_mean_free_path_1e-16_ohm_m2": 21.6, "lowest_plasma_frequency_eV": 1.35, "highest_plasma_frequency_eV": 3.66, "resistivity_times_mean_free_path_along_best_axis_1e-16_ohm_m2": 9.68, "resistivity_times_mean_free_path_along_worst_axis_1e-16_ohm_m2": 56.4}, "ground_state": {"method": "r²SCAN", "program": "dft", "energy_above_hull_meV_per_atom": 118, "magnetic_order": "antiferromagnetic", "kind_of_order_is_decided_in_this_method": false}, "notes_on_the_results": {"notes": ["The plasma frequency is 1.35 eV in the ab plane and 3.66 along c, with a root mean square of 2.38. On their own k-mesh, these sums have 0.72 states per eV and atom at the Fermi level.", "The resistivity times λ is 56.4 × 10⁻¹⁶ Ω m² in the ab plane and 9.68 along c, with a harmonic mean of 21.6.", "The remaining notes are on the crystal's structure and ground state.", "The magnetic order is undecided, since the lowest states are too close to rank with confidence. DFT often gives a metal weak moments that the real one lacks, so this one's may not be real."]}, "run_times": {"this_property": ["r²SCAN single point with band energies, 5 runs (18 atoms, 7×7×7 k-mesh, spin-polarised): from 53 s (bands at 32 k-points) to 4.9 min (bands at 320 k-points) on 16 vCPUs (Intel Xeon), summing to 13 min.", "BoltzTraP2, band interpolation and Boltzmann transport, 3 runs (18 atoms, 26 bands): from 5 s (32 irreducible k-points) to 6 s (147 irreducible k-points) on 4 vCPUs (AMD EPYC), summing to 17 s.", "Together these used 3.5 vCPU-hours."]}}